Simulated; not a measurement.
{"material": "I4₁/amd HfSiO₄(100) on F-43m InP(110)", "family": "junctions of semiconductors and insulators", "design": {"substrate": "InP", "film": "HfSiO4", "fit": 1}, "method": "One abrupt interface between two stoichiometric slabs in vacuum, at 0 K, with the film strained to the substrate. Indices are on the axes of each space group's standard setting. Each crystal was relaxed beforehand in r²SCAN+rVV10 in VASP. The learned potential PET-MAD ranked its faces and endings, and with D3 chose the arrangement, and but for magnetic metals and some other magnets set the film's thinning and inner displacements and each slab's far face, which DFT holds as they are. r²SCAN+rVV10 in our DFT code (PAW, 480 eV, dipole correction) relaxed up to 6 Å on each side of the interface, and the same atoms of each slab alone, for up to three pairs of endings. The values are those of the pair with the highest work of separation less the cost of its two cuts, which is the potential's less what the bare slabs gain in DFT. Band edges are those of the unstrained bulk crystals in HSE06, plus any spin–orbit shift from r²SCAN in VASP, lined up by the atoms' potentials in each slab's middle, and followed to the interface along any field there.", "check_against_measurements": {"summary": "The valence offsets were compared with published measurements on 103 pairs, whatever face was measured, and the conduction offsets on 40, many of them derived from measured gaps. They were 0.91 and 0.93 eV off (root mean square). Half of the valence offsets were within 0.38 eV, but 19 missed by over 1 eV, and the worst by 3.9 eV. Sorted afterwards, those with a face that is said to be made neutral by a partly filled plane, or with a warning of a field, did no better than predicting no change, and those with a gap of over 6 eV were about 1.2 eV off. The work and the dipole are unchecked. About a fifth of the library was added after this comparison: most of its magnets, ordered alloys and semimetals, every crystal of over 24 atoms, and those with Pr, Nd or a noble gas.", "properties": {"valence offset": {"bar": "missed, with a mean error in a change of 0.92 eV, against a bar of 0.35 and 1.76 for predicting no change", "least_change_taken_as_resolved": "0.95 eV"}, "conduction offset": {"bar": "missed, with a mean error in a change of 0.70 eV, against a bar of 0.35 and 1.42 for predicting no change", "least_change_taken_as_resolved": "0.95 eV"}}}, "known_limit": "Our DFT code often warns that a k-mesh, which is shifted off Γ, lacks the crystal's symmetry. For 107 bulk crystals with that warning, the HSE06 gaps were within 0.1 eV of VASP's. Its effect on the slabs is untested.", "warnings": ["Nothing tests whether the two crystals would react, or whether this interface could be grown. Other faces, endings or oxygen contents can give very different values."], "substrate": {"formula": "InP", "space_group": "F-43m", "lattice_lengths_A": [5.886, 5.886, 5.886], "face": "(110)", "cells_in_the_ending": 1, "outer_planes_before_relaxing": "InP, InP at 2.1 Å", "hse06_gap_eV": 1.38, "r2scan_rvv10_gap_without_spin_orbit_coupling_eV": 1.06, "spin_orbit_coupling_included": true, "bare_ionisation_energy_eV": 5.62, "bare_electron_affinity_eV": 4.24}, "film": {"formula": "HfSiO4", "space_group": "I4_1/amd", "lattice_lengths_A": [6.557, 6.557, 5.963], "face": "(100)", "cells_in_the_ending": 1, "outer_planes_before_relaxing": "O₂, Hf₂Si₂O₄ at 1.2 Å, O₂ at 2.4 Å", "note": "The lattice lengths are the unstrained crystal's, and the bare levels the strained film's.", "hse06_gap_eV": 7.29, "r2scan_rvv10_gap_without_spin_orbit_coupling_eV": 6.06, "spin_orbit_coupling_included": true, "bare_ionisation_energy_eV": 9.33, "bare_electron_affinity_eV": 2.04}, "fit": "2 cells of HfSiO₄(100) on 3 of InP(110), with [001] along [001], in 73.5 Å² and 210 atoms; the film is strained by −1.3% and −4.8% in the plane and +1.4% along its normal", "values": {"valence_offset_eV": -3.45, "conduction_offset_eV": 2.46, "work_of_separation_J_per_m2": 0.94, "shortest_distance_across_A": 2.24, "interface_dipole_eV": 0.26, "alignment": "straddling (type I), with the lower conduction edge in InP and the higher valence edge in InP"}, "standard_errors": {}, "definitions": {"valence_offset_eV": "The film's valence edge less the substrate's.", "conduction_offset_eV": "The film's conduction edge less the substrate's.", "work_of_separation_J_per_m2": "The energy to part the interface into two relaxed slabs, with the film still strained.", "shortest_distance_across_A": "The shortest distance between an atom of the substrate and one of the film.", "interface_dipole_eV": "How far joining raises the film's levels against the substrate's, from where a common vacuum level puts them."}, "search": ["the learned potential PET-MAD, with D3's dispersion, relaxed 32 placings, and has a work of separation of 0.91 J/m² for this one", "InP ends, before relaxing and in one cell of its face, in InP, InP at 2.1 Å", "HfSiO₄ ends, before relaxing and in one cell of its face, in O₂, Hf₂Si₂O₄ at 1.2 Å, O₂ at 2.4 Å"], "other_endings": [], "bonding": "shortest distance across 2.24 Å (O–In, the film's atom first); contacts within 1.17 times their covalent radii and 0.7 Å of both atoms' shortest: O–In 4.1 per nm² at 2.24–2.32 Å, Hf–P 4.1 per nm² at 2.90–3.06 Å", "structure": {"cell_A": [[0.0, 5.886, 0.0], [-12.486, 0.0, 0.0], [0.0, 0.0, 56.0]], "symbols": "In P In P In P In P In P In P In P In P In P In P In P In P In P In P In P In P In P In P In P In P In P In P In P In P In P In P In P In P In P In P In P In P In P O O Hf Hf Si Si O O O O O O O O Hf Hf Si Si O O O O O O O O Hf Hf Si Si O O O O O O O O Hf Hf Si Si O O O O O O O O Hf Hf Si Si O O O O O O O O Hf Hf Si Si O O O O O O O O Hf Hf Si Si O O O O O O O O Hf Hf Si Si O O O O O O O O Hf Hf Si Si O O O O O O O O Hf Hf Si Si O O O O O O O O Hf Hf Si Si O O O O O O O O Hf Hf Si Si O O O O O O", "substrate_atoms": 66, "positions_from_the_learned_potential_A": [[-8.33, 5.47, 7.79], [-6.24, 4.23, 7.13], [-6.24, 2.93, 9.35], [-8.32, 1.47, 9.45], [-8.32, 5.87, 11.54], [-6.24, 4.38, 11.48], [-6.24, 2.94, 13.59], [-8.32, 1.47, 13.59], [-8.32, 0.0, 15.67], [-6.24, 4.41, 15.67], [-6.24, 2.94, 17.75], [-8.32, 1.47, 17.75], [-8.32, 0.0, 19.83], [-6.24, 4.41, 19.83], [-6.24, 2.94, 21.91], [-8.32, 1.47, 21.91], [-8.33, 5.85, 23.97], [-6.24, 4.39, 23.99], [-6.26, 2.95, 26.13], [-8.33, 1.49, 25.98], [-8.34, 5.81, 27.93], [-6.27, 4.3, 28.21], [-4.16, 5.47, 7.79], [-2.08, 4.23, 7.13], [-2.08, 2.93, 9.35], [-4.16, 1.47, 9.45], [-4.16, 5.87, 11.54], [-2.08, 4.38, 11.48], [-2.08, 2.94, 13.59], [-4.16, 1.47, 13.59], [-4.16, 0.0, 15.67], [-2.08, 4.41, 15.67], [-2.08, 2.94, 17.75], [-4.16, 1.47, 17.75], [-4.16, 0.0, 19.83], [-2.08, 4.41, 19.83], [-2.08, 2.94, 21.91], [-4.16, 1.47, 21.91], [-4.16, 5.87, 23.99], [-2.08, 4.39, 24.01], [-2.09, 2.97, 26.17], [-4.17, 1.51, 26.03], [-4.2, 5.75, 27.92], [-2.1, 4.34, 28.27], [-0.0, 5.47, 7.79], [-10.41, 4.23, 7.13], [-10.4, 2.93, 9.35], [-12.48, 1.47, 9.45], [-12.48, 5.87, 11.54], [-10.4, 4.38, 11.48], [-10.41, 2.94, 13.59], [0.0, 1.47, 13.59], [0.0, 0.0, 15.67], [-10.41, 4.41, 15.67], [-10.41, 2.94, 17.75], [0.0, 1.47, 17.75], [0.0, 0.0, 19.83], [-10.41, 4.41, 19.83], [-10.41, 2.94, 21.91], [0.0, 1.47, 21.91], [-0.01, 5.88, 23.99], [-10.42, 4.39, 24.0], [-10.4, 2.94, 26.13], [-0.01, 1.51, 26.03], [-12.47, 5.72, 27.9], [-10.39, 4.29, 28.23], [-2.17, 3.44, 48.87], [-5.29, 4.47, 48.87], [-5.3, 0.24, 47.59], [-2.17, 1.78, 47.59], [-2.17, 4.6, 47.8], [-5.3, 3.3, 47.8], [-3.31, 5.78, 47.8], [-4.16, 2.13, 47.79], [-1.04, 5.77, 47.8], [-0.19, 2.13, 47.8], [-5.3, 4.22, 46.42], [-2.17, 3.69, 46.42], [-11.54, 0.66, 45.56], [-2.17, 1.36, 45.56], [-2.17, 3.27, 44.35], [-11.54, 4.64, 44.35], [-11.54, 1.69, 44.33], [-2.17, 0.33, 44.33], [-0.22, 2.79, 44.33], [-1.01, 5.12, 44.33], [-4.13, 2.78, 44.33], [-3.34, 5.13, 44.34], [-2.16, 1.34, 43.09], [-11.56, 0.68, 43.09], [-2.2, 3.63, 42.25], [-11.51, 4.28, 42.25], [-11.53, 0.31, 41.01], [-2.18, 1.72, 41.01], [-2.17, 4.64, 41.01], [-11.54, 3.27, 41.01], [-3.33, 5.74, 41.01], [-4.14, 2.17, 41.01], [-1.0, 5.73, 41.01], [-0.23, 2.18, 41.01], [-5.28, 4.28, 39.77], [-2.19, 3.63, 39.77], [-11.56, 0.69, 38.92], [-2.15, 1.34, 38.92], [-2.17, 3.25, 37.68], [-11.54, 4.66, 37.68], [-11.54, 1.7, 37.68], [-2.18, 0.33, 37.68], [-0.21, 2.8, 37.68], [-1.02, 5.11, 37.68], [-4.12, 2.79, 37.68], [-3.35, 5.12, 37.69], [-2.16, 1.34, 36.44], [-11.56, 0.68, 36.44], [-2.2, 3.63, 35.6], [-11.51, 4.28, 35.6], [-11.55, 0.31, 34.37], [-2.17, 1.71, 34.36], [-2.18, 4.63, 34.35], [-11.53, 3.26, 34.37], [-3.34, 5.73, 34.33], [-4.13, 2.17, 34.35], [-1.01, 5.72, 34.35], [-0.22, 2.18, 34.37], [-5.3, 4.28, 33.12], [-2.17, 3.61, 33.11], [-11.57, 0.7, 32.27], [-2.16, 1.35, 32.27], [-2.17, 3.23, 31.01], [-5.3, 4.65, 31.07], [-5.27, 1.67, 30.97], [-2.17, 0.35, 30.99], [-0.18, 2.84, 30.88], [-1.01, 5.11, 31.05], [-4.16, 2.84, 30.91], [-3.33, 5.11, 31.03], [-2.18, 1.42, 29.81], [-5.21, 0.59, 29.79], [-8.42, 3.44, 48.87], [-11.54, 4.47, 48.87], [-11.54, 0.24, 47.59], [-8.42, 1.78, 47.59], [-8.42, 4.6, 47.8], [-11.54, 3.3, 47.8], [-9.55, 5.78, 47.8], [-10.4, 2.13, 47.79], [-7.28, 5.77, 47.8], [-6.43, 2.13, 47.8], [-11.54, 4.22, 46.42], [-8.42, 3.69, 46.42], [-5.3, 0.66, 45.56], [-8.42, 1.36, 45.56], [-8.42, 3.27, 44.35], [-5.3, 4.64, 44.35], [-5.3, 1.69, 44.33], [-8.41, 0.33, 44.33], [-6.46, 2.79, 44.33], [-7.25, 5.12, 44.33], [-10.37, 2.78, 44.33], [-9.59, 5.13, 44.34], [-8.4, 1.34, 43.09], [-5.31, 0.68, 43.09], [-8.44, 3.63, 42.25], [-5.27, 4.28, 42.25], [-5.29, 0.31, 41.01], [-8.42, 1.72, 41.01], [-8.41, 4.64, 41.01], [-5.3, 3.27, 41.01], [-9.57, 5.74, 41.01], [-10.38, 2.17, 41.01], [-7.24, 5.73, 41.01], [-6.47, 2.18, 41.01], [-11.52, 4.28, 39.77], [-8.43, 3.63, 39.77], [-5.32, 0.69, 38.92], [-8.39, 1.34, 38.92], [-8.41, 3.25, 37.68], [-5.3, 4.66, 37.68], [-5.29, 1.7, 37.68], [-8.42, 0.33, 37.68], [-6.45, 2.8, 37.68], [-7.26, 5.11, 37.68], [-10.36, 2.79, 37.68], [-9.59, 5.12, 37.69], [-8.4, 1.34, 36.44], [-5.31, 0.68, 36.44], [-8.44, 3.63, 35.6], [-5.27, 4.28, 35.6], [-5.29, 0.32, 34.36], [-8.41, 1.71, 34.4], [-8.42, 4.65, 34.38], [-5.29, 3.27, 34.37], [-9.59, 5.74, 34.34], [-10.37, 2.17, 34.34], [-7.25, 5.73, 34.36], [-6.46, 2.18, 34.36], [-11.54, 4.28, 33.13], [-8.41, 3.61, 33.15], [-5.28, 0.69, 32.26], [-8.4, 1.35, 32.29], [-8.42, 3.22, 31.15], [-11.53, 4.65, 31.1], [-11.56, 1.67, 30.98], [-8.42, 0.33, 31.05], [-6.47, 2.75, 31.03], [-7.27, 5.08, 31.08], [-10.36, 2.75, 31.07], [-9.57, 5.09, 31.14], [-8.42, 1.3, 29.77], [-11.59, 0.58, 29.81]], "relaxed_positions_A": [[-8.33, 5.47, 7.79], [-6.24, 4.23, 7.13], [-6.24, 2.93, 9.35], [-8.32, 1.47, 9.45], [-8.32, 5.87, 11.54], [-6.24, 4.38, 11.48], [-6.24, 2.94, 13.59], [-8.32, 1.47, 13.59], [-8.32, 0.0, 15.67], [-6.24, 4.41, 15.67], [-6.24, 2.94, 17.75], [-8.32, 1.47, 17.75], [-8.32, 0.0, 19.83], [-6.24, 4.41, 19.83], [-6.24, 2.94, 21.91], [-8.32, 1.47, 21.91], [-8.32, 5.85, 23.96], [-6.24, 4.4, 24.01], [-6.25, 2.94, 26.12], [-8.32, 1.48, 25.99], [-8.32, 5.81, 27.94], [-6.25, 4.29, 28.24], [-4.16, 5.47, 7.79], [-2.08, 4.23, 7.13], [-2.08, 2.93, 9.35], [-4.16, 1.47, 9.45], [-4.16, 5.87, 11.54], [-2.08, 4.38, 11.48], [-2.08, 2.94, 13.59], [-4.16, 1.47, 13.59], [-4.16, 0.0, 15.67], [-2.08, 4.41, 15.67], [-2.08, 2.94, 17.75], [-4.16, 1.47, 17.75], [-4.16, 0.0, 19.83], [-2.08, 4.41, 19.83], [-2.08, 2.94, 21.91], [-4.16, 1.47, 21.91], [-4.15, 5.87, 23.98], [-2.08, 4.39, 24.02], [-2.08, 2.96, 26.16], [-4.15, 1.5, 26.03], [-4.19, 5.75, 27.91], [-2.09, 4.32, 28.28], [-0.0, 5.47, 7.79], [-10.41, 4.23, 7.13], [-10.4, 2.93, 9.35], [-12.48, 1.47, 9.45], [-12.48, 5.87, 11.54], [-10.4, 4.38, 11.48], [-10.41, 2.94, 13.59], [0.0, 1.47, 13.59], [0.0, 0.0, 15.67], [-10.41, 4.41, 15.67], [-10.41, 2.94, 17.75], [0.0, 1.47, 17.75], [0.0, 0.0, 19.83], [-10.41, 4.41, 19.83], [-10.41, 2.94, 21.91], [0.0, 1.47, 21.91], [-0.0, 5.87, 23.98], [-10.41, 4.39, 24.02], [-10.39, 2.93, 26.13], [-0.0, 1.5, 26.04], [-12.46, 5.71, 27.89], [-10.37, 4.27, 28.27], [-2.18, 3.45, 48.87], [-5.3, 4.48, 48.87], [-5.3, 0.25, 47.59], [-2.17, 1.79, 47.59], [-2.18, 4.61, 47.8], [-5.3, 3.31, 47.8], [-3.31, 5.79, 47.8], [-4.16, 2.14, 47.8], [-1.04, 5.79, 47.8], [-0.19, 2.14, 47.8], [-5.3, 4.23, 46.42], [-2.17, 3.7, 46.43], [-11.55, 0.67, 45.56], [-2.17, 1.37, 45.56], [-2.18, 3.28, 44.35], [-11.54, 4.65, 44.35], [-11.54, 1.7, 44.33], [-2.17, 0.34, 44.33], [-0.22, 2.8, 44.33], [-1.01, 5.13, 44.33], [-4.13, 2.79, 44.33], [-3.35, 5.14, 44.34], [-2.16, 1.35, 43.09], [-11.56, 0.7, 43.09], [-2.2, 3.64, 42.25], [-11.52, 4.29, 42.25], [-11.54, 0.32, 41.01], [-2.18, 1.73, 41.01], [-2.17, 4.65, 41.01], [-11.54, 3.28, 41.01], [-3.33, 5.75, 41.01], [-4.14, 2.18, 41.01], [-1.0, 5.74, 41.01], [-0.23, 2.19, 41.01], [-5.28, 4.29, 39.77], [-2.19, 3.64, 39.77], [-11.56, 0.7, 38.92], [-2.15, 1.35, 38.92], [-2.17, 3.26, 37.68], [-11.54, 4.67, 37.68], [-11.54, 1.71, 37.68], [-2.18, 0.34, 37.68], [-0.21, 2.81, 37.68], [-1.02, 5.12, 37.68], [-4.12, 2.8, 37.69], [-3.35, 5.13, 37.69], [-2.16, 1.35, 36.44], [-11.56, 0.7, 36.44], [-2.2, 3.64, 35.6], [-11.52, 4.29, 35.6], [-11.55, 0.33, 34.35], [-2.18, 1.72, 34.34], [-2.18, 4.64, 34.34], [-11.54, 3.28, 34.37], [-3.34, 5.74, 34.34], [-4.13, 2.18, 34.35], [-1.01, 5.74, 34.36], [-0.22, 2.19, 34.38], [-5.31, 4.3, 33.12], [-2.17, 3.62, 33.1], [-11.59, 0.71, 32.27], [-2.17, 1.35, 32.27], [-2.17, 3.24, 30.97], [-5.31, 4.67, 31.05], [-5.28, 1.69, 30.97], [-2.17, 0.36, 30.99], [-0.18, 2.85, 30.87], [-1.01, 5.12, 31.06], [-4.16, 2.85, 30.91], [-3.34, 5.12, 31.04], [-2.18, 1.42, 29.8], [-5.22, 0.61, 29.79], [-8.42, 3.45, 48.87], [-11.54, 4.48, 48.87], [-11.54, 0.25, 47.59], [-8.42, 1.79, 47.59], [-8.42, 4.61, 47.8], [-11.54, 3.31, 47.8], [-9.55, 5.79, 47.8], [-10.4, 2.14, 47.8], [-7.28, 5.79, 47.8], [-6.43, 2.14, 47.8], [-11.54, 4.23, 46.42], [-8.42, 3.7, 46.43], [-5.3, 0.67, 45.56], [-8.42, 1.37, 45.56], [-8.42, 3.28, 44.35], [-5.3, 4.65, 44.35], [-5.3, 1.7, 44.33], [-8.42, 0.34, 44.33], [-6.47, 2.8, 44.33], [-7.25, 5.13, 44.33], [-10.37, 2.79, 44.33], [-9.59, 5.14, 44.34], [-8.4, 1.35, 43.09], [-5.31, 0.7, 43.09], [-8.44, 3.64, 42.25], [-5.27, 4.29, 42.25], [-5.29, 0.32, 41.01], [-8.42, 1.73, 41.01], [-8.42, 4.65, 41.01], [-5.3, 3.28, 41.01], [-9.57, 5.75, 41.01], [-10.38, 2.18, 41.01], [-7.24, 5.74, 41.01], [-6.47, 2.19, 41.01], [-11.52, 4.29, 39.77], [-8.44, 3.64, 39.77], [-5.32, 0.7, 38.92], [-8.39, 1.35, 38.92], [-8.41, 3.26, 37.68], [-5.3, 4.67, 37.68], [-5.29, 1.71, 37.68], [-8.42, 0.34, 37.68], [-6.45, 2.81, 37.68], [-7.26, 5.12, 37.68], [-10.37, 2.8, 37.69], [-9.59, 5.13, 37.69], [-8.4, 1.35, 36.44], [-5.31, 0.7, 36.44], [-8.44, 3.64, 35.6], [-5.27, 4.29, 35.6], [-5.29, 0.33, 34.35], [-8.42, 1.72, 34.38], [-8.42, 4.66, 34.37], [-5.29, 3.28, 34.36], [-9.59, 5.75, 34.34], [-10.37, 2.18, 34.35], [-7.25, 5.74, 34.37], [-6.47, 2.19, 34.37], [-11.55, 4.29, 33.13], [-8.41, 3.62, 33.15], [-5.28, 0.71, 32.26], [-8.4, 1.36, 32.3], [-8.42, 3.23, 31.13], [-11.53, 4.66, 31.07], [-11.56, 1.68, 30.98], [-8.42, 0.34, 31.07], [-6.48, 2.77, 31.06], [-7.27, 5.1, 31.09], [-10.36, 2.76, 31.11], [-9.57, 5.11, 31.17], [-8.42, 1.32, 29.79], [-11.59, 0.59, 29.81]], "largest_force_eV_per_A": 0.011}, "notes_on_the_results": {"warnings": ["In the slab of HfSiO₄, the elements' potentials have shifted from the bulk's by amounts that differ by 0.48 eV, and their mean places its edges."]}, "run_times": ["structure search with the learned potential PET-MAD and D3 (210 atoms): 531 s on 16 vCPUs (AMD EPYC).", "r²SCAN+rVV10 potentials and edges of a bulk crystal in our DFT code, 2 runs (2 to 12 atoms): 7 to 13 s each on 16 vCPUs (AMD EPYC, Intel Xeon).", "HSE06 band edges of a bulk crystal in our DFT code, 2 runs (2 to 12 atoms): 19 to 29 s each on 16 vCPUs (Intel Xeon).", "r²SCAN+rVV10 relaxation of a slab in our DFT code, 3 runs (66 to 210 atoms): 54 to 914 s each on 16 vCPUs (AMD EPYC).", "r²SCAN+rVV10 single point of a slab in our DFT code, 3 runs (66 to 210 atoms): 50 to 282 s each on 16 vCPUs (AMD EPYC)."]}